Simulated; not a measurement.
{"formula": "Gd3Os2O10", "space_group": "P-1", "property": "plasma frequency and Fermi velocity", "method": {"name": "r²SCAN", "program": "The DFT code and BoltzTraP2 26.3.1", "known_error": "In our tests on 28 metals, its plasma frequencies missed the measured ones by 13% in the median and were mostly too high, most of all in the magnets Fe and FeSn, at 1.7 and 2.6 times the measured."}, "notes": ["BoltzTraP2 interpolated the bands from 885 irreducible k-points. The sums over the Fermi surface are at 300 K, without spin–orbit coupling. The plasma frequency is Drude's, unscreened. All electrons are taken to have one mean free path λ, which isn't calculated. Correlations that make electrons heavier are left out.", "These are the figures of the magnetic order that is given, and can change much with that order.", "The remaining notes are on the crystal's structure and ground state.", "Without a U, r²SCAN can turn an insulating oxide or halide with moments into a metal.", "The magnetic orders were compared without spin–orbit coupling, which is strong on Os, and can change which is lowest.", "r²SCAN can give a metal moments that are too large, or that the real one lacks, and can choose the wrong order."], "caution": "The crystal's structure or ground state is in some doubt; see the notes after the results.", "structure": {"cell": {"a": 5.364, "b": 5.368, "c": 7.062, "alpha": 72.32, "beta": 71.58, "gamma": 89.02}, "sites": [["Gd", "1a", 0, 0, 0], ["Gd", "2i", 0.2571, 0.7504, 0.518], ["Os", "2i", 0.3631, 0.3679, 0.1736], ["O", "2i", 0.075, 0.571, 0.1864], ["O", "2i", 0.1087, 0.0629, 0.2846], ["O", "2i", 0.3104, 0.3517, 0.4632], ["O", "2i", 0.3755, 0.8691, 0.7719], ["O", "2i", 0.3903, 0.3134, 0.9063]], "relaxed_in": "r²SCAN", "starting_structure": "a guess, made by putting other elements into another crystal's structure, and relaxing or resizing it with learned potentials"}, "values": {"plasma_frequency_eV": 0.51, "rms_fermi_velocity_1e5_m_per_s": 0.81, "resistivity_times_mean_free_path_1e-16_ohm_m2": 164, "lowest_plasma_frequency_eV": 0.38, "highest_plasma_frequency_eV": 0.69, "resistivity_times_mean_free_path_along_best_axis_1e-16_ohm_m2": 97.6, "resistivity_times_mean_free_path_along_worst_axis_1e-16_ohm_m2": 257}, "ground_state": {"method": "r²SCAN", "program": "dft", "energy_above_hull_meV_per_atom": 18, "magnetic_order": "antiferromagnetic", "kind_of_order_is_decided_in_this_method": false}, "notes_on_the_results": {"notes": ["The plasma frequency is 0.69 eV at 15° from [10−1], 0.40 at 20° from [111] and 0.38 at 22° from [01−1], with a root mean square of 0.51. On their own k-mesh, these sums have 0.18 states per eV and atom at the Fermi level.", "The resistivity times λ is 97.6 × 10⁻¹⁶ Ω m² at 12° from [10−1], 241 at 19° from [110] and 257 at 22° from [01−1], with a harmonic mean of 164.", "The remaining notes are on the crystal's structure and ground state.", "The crystal's relaxation began in space group C2/m with 15 atoms in the primitive cell, and didn't keep that symmetry.", "The magnetic order is undecided, since the lowest states are too close to rank with confidence.", "The ground state's Fermi level lies about 0.3 eV below a gap of about 0.3 eV, with 2 holes between them for every 30 atoms."]}, "run_times": {"this_property": ["r²SCAN single point with band energies, 7 runs (30 atoms, 288 k-points, spin-polarised): from 1.8 min (bands at 295 k-points) to 8.0 min (bands at 320 k-points) on 16 vCPUs, summing to 28 min.", "BoltzTraP2, band interpolation and Boltzmann transport, 3 runs (30 atoms, 8 bands): from 3 s (122 irreducible k-points) to 6 s (885 irreducible k-points) on 4 vCPUs (AMD EPYC), summing to 13 s.", "Together these used 7.6 vCPU-hours."]}}